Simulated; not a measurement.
{"formula": "Cs3LuAs2", "space_group": "Ibam", "property": "band gap", "method": {"name": "HSE06, without phonons or spin–orbit coupling, but for the values that name the coupling", "program": "dft", "known_error": "In our tests on 150 semiconductors to which it gave 1 to 4 eV, HSE06 missed the measured gap by 0.3 eV on average, and was up to about 1 eV too narrow in ionic ones."}, "values": {"band_gap_eV": 1.29, "gap_type": "direct", "valence_top_at": "Γ", "conduction_bottom_at": "Γ", "least_direct_gap_eV": 1.29, "band_gap_with_spin_orbit_eV": 1.29}, "structure": {"cell": {"a": 8.51, "b": 15.936, "c": 7.25}, "sites": [["Cs", "4a", 0, 0, 0.25], ["Cs", "8j", 0.2315, 0.3158, 0], ["Lu", "4b", 0.5, 0, 0.25], ["As", "8j", 0.1774, 0.5923, 0]], "relaxed_in": "r²SCAN+rVV10", "starting_structure": "a guess, made by putting other elements into another crystal's structure, and relaxing or resizing it with learned potentials"}, "ground_state": {"method": "r²SCAN+rVV10", "program": "dft", "energy_above_hull_meV_per_atom": 2, "band_gap_eV": 0.95, "magnetic_order": "none"}, "notes_on_the_results": {"notes": ["Spin–orbit coupling doesn't change the gap in r²SCAN on this structure, and so is taken not to change HSE06's."]}, "run_times": {"this_property": ["HSE06 single point (12 atoms, 32 k-points): 28 s on 32 vCPUs (Intel Xeon).", "r²SCAN single point, 2 runs (12 atoms): 15 s (24 k-points) and 35 s (75 k-points) on 4 vCPUs (Intel Xeon).", "r²SCAN single point with band energies (12 atoms, 24 k-points, bands at 46 k-points): 24 s on 16 vCPUs (Intel Xeon).", "r²SCAN single point with band energies (12 atoms, 24 k-points, bands at 4 k-points): 22 s on 4 vCPUs (Intel Xeon).", "r²SCAN+SOC single point with band energies (12 atoms, 24 k-points, with a search for the band edges over many further k-points): 27 s on 16 vCPUs (Intel Xeon).", "Together these used 33 vCPU-minutes.", "Of these, the runs added for a study of the band edges with spin–orbit coupling (methods run: r²SCAN, r²SCAN+SOC) used 18 vCPU-minutes.", "A calculation may also rest on runs that weren't added for it."]}}